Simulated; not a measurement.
{"material": "Pm-3m NiAl(111) on Pnma Sr₂Si(100)", "family": "metals on semiconductors and insulators", "design": {"substrate": "Sr2Si", "film": "NiAl", "fit": 1}, "method": "One abrupt interface between two stoichiometric slabs in vacuum, at 0 K, with the film strained to the substrate. Indices are on the axes of each space group's standard setting. Each crystal was relaxed beforehand in r²SCAN+rVV10 in VASP. The learned potential PET-MAD ranked its faces and endings, and with D3 chose the arrangement, and but for magnetic metals and some other magnets set the film's thinning and inner displacements and each slab's far face, which DFT holds as they are. r²SCAN+rVV10 in our DFT code (PAW, 480 eV, dipole correction) relaxed up to 6 Å on each side of the interface, and the same atoms of each slab alone, for up to three pairs of endings. The values are those of the pair with the highest work of separation less the cost of its two cuts, which is the potential's less what the bare slabs gain in DFT. Band edges are those of the unstrained bulk crystals in HSE06, plus any spin–orbit shift from r²SCAN in VASP, lined up by the atoms' potentials in each slab's middle, and followed to the interface along any field there.", "check_against_measurements": {"summary": "The barriers were compared with published measurements on 249 pairs, whatever face was measured and with a pair's two barriers related by its measured gap, and were 0.45 eV off for electrons and 0.53 for holes (root mean square), with the largest misses on wide gaps. Their differences between two substrates under one metal beat predicting none, though for electrons only narrowly without the gaps of over 5 eV, but those between two metals on one substrate didn't: they were 0.44 eV off against 0.38, though 70% of those measured at 0.2 eV or more had the right sign. The works were compared with those of 62 pairs, mostly from liquid drops on ceramics or glass and then raised by 28% (the median by which the solid metals' calculated surface energies exceed their liquids' measured surface tensions), and were 0.76 J/m² too high on average, most of all on nitrides, SiC and diamond, and their differences were worse than predicting none (1.04 against 0.54 J/m²). The dipole is unchecked. Where two metals' barriers were calculated to differ by 0.65 eV or more, the measured difference was typically a third of that, so a ranking of metals is the calculation's, and may not hold in real contacts. The 25 electron barriers that were calculated at 0.6 eV or less, with 1.5 eV or more for holes, were 0.5 eV too low on average. About a fifth of the library was added after this comparison: most of its magnets, ordered alloys and semimetals, every crystal of over 24 atoms, and those with Pr, Nd or a noble gas. Eleven electron barriers with those metals, seven of them Cr's, were then 0.77 eV off, or 0.43 without Cr on BN, which was 2.2 eV too low. Three more were stopped unfinished.", "properties": {"electron barrier": {"bar": "missed, with an error in a change of substrate of 0.63 eV, against a bar of 0.40 and 1.31 for predicting no change", "least_change_taken_as_resolved": "0.65 eV"}, "hole barrier": {"bar": "missed, with an error in a change of substrate of 0.80 eV, against a bar of 0.40 and 1.71 for predicting no change", "least_change_taken_as_resolved": "0.8 eV"}}, "failed": {"a barrier's change between two metals on one substrate": "an error of 0.44 eV, against a bar of 0.40 and 0.38 for predicting no change", "work of separation": "an error in a change of 1.04 J/m², against a bar of 0.45 and 0.54 for predicting no change"}}, "known_limit": "Against measurements of liquid metals on crystals with a gap, this method's works of separation did worse than predicting no change. They are those of ideal, clean faces, and can be many times the measured ones, above all on diamond, SiC and nitrides.", "warnings": ["Nothing tests how far the two crystals would react in time, or whether this interface could be grown. Other faces, endings or oxygen contents can give very different values."], "caution": "Some of these results are doubtful; see the notes after them.", "substrate": {"formula": "Sr2Si", "space_group": "Pnma", "lattice_lengths_A": [8.091, 5.12, 9.56], "face": "(100)", "cells_in_the_ending": 1, "outer_planes_before_relaxing": "Sr, Sr at 1.1 Å, Si₂ at 1.9 Å, Sr at 2.7 Å", "on_the_relaxed_bare_face": "each element's outermost atom lies at a depth of 0.0 Å for Sr and 1.2 Å for Si", "hse06_gap_eV": 0.79, "r2scan_rvv10_gap_without_spin_orbit_coupling_eV": 0.59, "spin_orbit_coupling_included": true, "bare_ionisation_energy_eV": 2.44, "bare_electron_affinity_eV": 1.65}, "film": {"formula": "NiAl", "space_group": "Pm-3m", "lattice_lengths_A": [2.857, 2.857, 2.857], "face": "(111)", "cells_in_the_ending": 1, "outer_planes_before_relaxing": "Ni, Al at 0.8 Å, Ni at 1.6 Å, Al at 2.5 Å", "on_the_relaxed_bare_face": "each element's outermost atom lies at a depth of 0.0 Å for Ni and 0.5 Å for Al", "note": "The lattice lengths are the unstrained crystal's, and the bare levels the strained film's.", "bare_work_function_eV": 4.45}, "fit": "7 cells of NiAl(111) on 2 of Sr₂Si(100), with [12-3] along [010], in 97.9 Å² and 170 atoms; the film is strained by +3.2% and −4.2% in the plane and +0.5% along its normal", "values": {"electron_barrier_eV": 0.32, "hole_barrier_eV": 0.47, "work_of_separation_J_per_m2": 1.9, "shortest_distance_across_A": 2.34, "interface_dipole_eV": 2.48}, "standard_errors": {}, "definitions": {"electron_barrier_eV": "The substrate's conduction edge less the Fermi level.", "hole_barrier_eV": "The Fermi level less the substrate's valence edge.", "work_of_separation_J_per_m2": "The energy to part the interface into two relaxed slabs, with the film still strained.", "shortest_distance_across_A": "The shortest distance between an atom of the substrate and one of the film.", "interface_dipole_eV": "How far joining raises the film's levels against the substrate's, from where a common vacuum level puts them."}, "search": ["the learned potential PET-MAD, with D3's dispersion, relaxed 32 placings of 2 pairs of endings, and has a work of separation of 1.97 J/m² for this one", "Sr₂Si ends, before relaxing and in one cell of its face, in Sr, Sr at 1.1 Å, Si₂ at 1.9 Å, Sr at 2.7 Å", "NiAl ends, before relaxing and in one cell of its face, in Ni, Al at 0.8 Å, Ni at 1.6 Å, Al at 2.5 Å"], "other_endings": ["in the same DFT with NiAl ending in Al, Ni at 0.8 Å, Al at 1.6 Å, Ni at 2.5 Å, which ranks 0.48 J/m² behind: electron barrier 0.21 eV, hole barrier 0.58 eV, dipole +2.50 eV and work of separation 1.42 J/m², with a bare work function of 4.35 eV for NiAl and Al–Si nearest across (its joined cell's furthest atom, of Al, moved 2.84 Å; less sure, for a rearranged joined cell and the start of a reaction or of mixing)"], "bonding": "shortest distance across 2.34 Å (Ni–Si, the film's atom first); contacts within 1.17 times their covalent radii and 0.7 Å of both atoms' shortest: Ni–Si 9.2 per nm² at 2.34–2.50 Å, Al–Si 2.0 per nm² at 2.60–2.70 Å, Ni–Sr 16.3 per nm² at 2.76–3.55 Å, Al–Sr 6.1 per nm² at 2.97–3.51 Å", "structure": {"cell_A": [[-10.241, 0.0, 0.0], [-5.12, -9.56, 0.0], [0.0, 0.0, 50.4]], "symbols": "Sr Sr Si Si Sr Sr Sr Sr Si Si Sr Sr Sr Sr Si Si Sr Sr Sr Sr Si Si Sr Sr Sr Sr Si Si Sr Sr Sr Sr Si Si Sr Sr Sr Sr Si Si Sr Sr Sr Sr Si Si Sr Sr Sr Sr Si Si Sr Sr Sr Sr Si Si Sr Sr Sr Sr Si Si Sr Sr Sr Sr Si Si Sr Sr Al Ni Al Ni Al Ni Al Ni Al Ni Al Ni Al Ni Al Ni Al Ni Al Ni Al Ni Al Ni Al Ni Al Ni Al Ni Al Ni Al Ni Al Ni Al Ni Al Ni Al Ni Al Ni Al Ni Al Ni Al Ni Al Ni Al Ni Al Ni Al Ni Al Ni Al Ni Al Ni Al Ni Al Ni Al Ni Al Ni Al Ni Al Ni Al Ni Al Ni Al Ni Al Ni Al Ni Al Ni Al Ni Al Ni Al Ni Al Ni Al Ni", "substrate_atoms": 72, "positions_from_the_learned_potential_A": [[-8.96, -1.88, 7.54], [-8.96, -5.81, 8.03], [-6.4, -3.73, 8.8], [-8.96, -8.61, 9.22], [-6.4, -0.6, 9.88], [-6.39, -6.46, 10.86], [-8.95, -3.12, 11.2], [-8.96, -8.83, 12.37], [-6.4, -0.98, 13.08], [-8.96, -5.76, 13.14], [-6.4, -4.04, 13.9], [-6.4, -7.88, 14.98], [-8.96, -1.68, 15.29], [-8.96, -5.52, 16.36], [-6.4, -3.8, 17.13], [-8.96, -8.58, 17.18], [-6.4, -0.74, 17.95], [-6.4, -6.46, 19.02], [-8.96, -3.1, 19.33], [-8.96, -8.82, 20.41], [-6.4, -0.98, 21.17], [-8.96, -5.76, 21.23], [-6.4, -4.04, 21.99], [-6.4, -7.88, 23.07], [-8.96, -1.68, 23.38], [-8.96, -5.52, 24.45], [-6.4, -3.8, 25.22], [-8.96, -8.58, 25.27], [-6.48, -0.8, 26.32], [-6.31, -6.6, 26.85], [-8.63, -3.3, 29.04], [-8.24, -9.53, 30.27], [-6.58, -0.74, 29.46], [-8.78, -5.38, 31.5], [-5.4, -3.19, 30.49], [-5.8, -6.65, 30.62], [-3.84, -1.88, 7.54], [-3.84, -5.81, 8.03], [-11.52, -3.73, 8.8], [-14.08, -8.61, 9.22], [-1.28, -0.6, 9.88], [-11.52, -6.46, 10.86], [-3.83, -3.12, 11.2], [-14.08, -8.83, 12.37], [-1.28, -0.98, 13.08], [-3.84, -5.76, 13.14], [-11.52, -4.04, 13.9], [-11.52, -7.88, 14.98], [-3.84, -1.68, 15.29], [-3.84, -5.52, 16.36], [-11.52, -3.8, 17.13], [-14.08, -8.58, 17.18], [-1.28, -0.74, 17.95], [-11.52, -6.46, 19.02], [-3.84, -3.1, 19.33], [-14.08, -8.82, 20.41], [-1.28, -0.98, 21.17], [-3.84, -5.76, 21.23], [-11.52, -4.04, 21.99], [-11.52, -7.88, 23.07], [-3.84, -1.68, 23.38], [-3.84, -5.52, 24.45], [-11.52, -3.8, 25.22], [-14.08, -8.58, 25.27], [-1.23, -0.81, 26.09], [-11.57, -6.63, 26.84], [-3.86, -3.25, 27.12], [-14.3, -8.98, 28.84], [-9.71, -1.3, 31.41], [-3.56, -5.79, 28.92], [-12.1, -3.72, 30.44], [-11.4, -7.45, 30.43], [-4.78, -0.03, 42.86], [-6.98, -0.49, 42.04], [-5.54, -2.32, 41.35], [-4.82, -0.06, 40.42], [-7.06, -0.55, 39.62], [-5.62, -2.4, 38.8], [-4.93, -0.15, 37.96], [-7.15, -0.63, 37.12], [-5.73, -2.48, 36.31], [-5.06, -0.25, 35.45], [-7.24, -0.69, 34.54], [-5.8, -2.56, 33.83], [-5.16, -0.3, 32.82], [-7.44, -0.77, 31.78], [-4.05, -4.12, 42.86], [-6.25, -4.59, 42.04], [-4.81, -6.42, 41.35], [-4.09, -4.15, 40.42], [-6.33, -4.65, 39.62], [-4.89, -6.49, 38.8], [-4.2, -4.25, 37.96], [-6.41, -4.74, 37.18], [-4.98, -6.6, 36.31], [-4.26, -4.34, 35.56], [-6.49, -4.8, 34.78], [-5.11, -6.68, 33.81], [-4.37, -4.41, 33.08], [-6.71, -4.86, 32.48], [-1.12, -1.39, 42.86], [-3.32, -1.85, 42.04], [-12.12, -3.69, 41.35], [-1.16, -1.42, 40.42], [-3.4, -1.91, 39.62], [-12.21, -3.76, 38.8], [-1.27, -1.52, 37.96], [-3.5, -2.0, 37.17], [-12.29, -3.84, 36.33], [-1.36, -1.58, 35.52], [-3.58, -2.07, 34.75], [-2.14, -3.91, 33.83], [-1.47, -1.69, 33.01], [-3.66, -2.15, 32.44], [-10.63, -5.49, 42.86], [-12.83, -5.95, 42.04], [-11.39, -7.79, 41.35], [-10.67, -5.52, 40.42], [-12.91, -6.01, 39.62], [-11.48, -7.86, 38.8], [-10.78, -5.61, 37.96], [-13.0, -6.1, 37.14], [-11.59, -7.95, 36.28], [-10.88, -5.68, 35.52], [-13.1, -6.18, 34.66], [-11.67, -8.02, 33.72], [-10.97, -5.71, 33.03], [-13.23, -6.17, 32.28], [-7.71, -2.76, 42.86], [-9.9, -3.22, 42.04], [-8.46, -5.06, 41.35], [-7.74, -2.79, 40.42], [-9.98, -3.28, 39.62], [-8.55, -5.13, 38.8], [-7.85, -2.88, 37.96], [-10.08, -3.35, 37.16], [-8.65, -5.19, 36.35], [-7.95, -2.93, 35.45], [-10.17, -3.42, 34.7], [-8.76, -5.27, 33.94], [-7.93, -2.91, 32.9], [-10.09, -3.5, 32.31], [-6.97, -6.86, 42.86], [-9.17, -7.32, 42.04], [-7.73, -9.15, 41.35], [-7.01, -6.88, 40.42], [-9.25, -7.38, 39.62], [-7.82, -9.23, 38.8], [-7.12, -6.98, 37.96], [-9.36, -7.47, 37.16], [-7.94, -9.31, 36.3], [-7.23, -7.05, 35.55], [-9.47, -7.55, 34.73], [-8.06, -9.41, 33.79], [-7.3, -7.18, 33.13], [-9.44, -7.49, 32.39], [-13.56, -8.22, 42.86], [-5.52, -8.68, 42.04], [-9.19, -0.96, 41.35], [-13.6, -8.25, 40.42], [-5.59, -8.74, 39.62], [-9.28, -1.03, 38.8], [-13.7, -8.35, 37.96], [-5.7, -8.84, 37.13], [-9.36, -1.1, 36.3], [-13.8, -8.44, 35.42], [-5.79, -8.91, 34.67], [-9.45, -1.19, 33.81], [-13.87, -8.46, 32.81], [-5.86, -9.09, 32.29]], "relaxed_positions_A": [[-8.96, -1.88, 7.54], [-8.96, -5.81, 8.03], [-6.4, -3.73, 8.8], [-8.96, -8.61, 9.22], [-6.4, -0.6, 9.88], [-6.39, -6.46, 10.86], [-8.95, -3.12, 11.2], [-8.96, -8.83, 12.37], [-6.4, -0.98, 13.08], [-8.96, -5.76, 13.14], [-6.4, -4.04, 13.9], [-6.4, -7.88, 14.98], [-8.96, -1.68, 15.29], [-8.96, -5.52, 16.36], [-6.4, -3.8, 17.13], [-8.96, -8.58, 17.18], [-6.4, -0.74, 17.95], [-6.4, -6.46, 19.02], [-8.96, -3.1, 19.33], [-8.96, -8.82, 20.41], [-6.4, -0.98, 21.17], [-8.96, -5.76, 21.23], [-6.4, -4.04, 21.99], [-6.4, -7.88, 23.07], [-8.96, -1.68, 23.38], [-8.96, -5.52, 24.45], [-6.4, -3.8, 25.22], [-8.96, -8.58, 25.27], [-6.47, -0.81, 26.31], [-6.29, -6.6, 26.88], [-8.64, -3.22, 29.03], [-8.25, -9.56, 30.3], [-6.53, -0.75, 29.41], [-8.78, -5.4, 31.48], [-5.4, -3.22, 30.5], [-5.78, -6.72, 30.66], [-3.84, -1.88, 7.54], [-3.84, -5.81, 8.03], [-11.52, -3.73, 8.8], [-14.08, -8.61, 9.22], [-1.28, -0.6, 9.88], [-11.52, -6.46, 10.86], [-3.83, -3.12, 11.2], [-14.08, -8.83, 12.37], [-1.28, -0.98, 13.08], [-3.84, -5.76, 13.14], [-11.52, -4.04, 13.9], [-11.52, -7.88, 14.98], [-3.84, -1.68, 15.29], [-3.84, -5.52, 16.36], [-11.52, -3.8, 17.13], [-14.08, -8.58, 17.18], [-1.28, -0.74, 17.95], [-11.52, -6.46, 19.02], [-3.84, -3.1, 19.33], [-14.08, -8.82, 20.41], [-1.28, -0.98, 21.17], [-3.84, -5.76, 21.23], [-11.52, -4.04, 21.99], [-11.52, -7.88, 23.07], [-3.84, -1.68, 23.38], [-3.84, -5.52, 24.45], [-11.52, -3.8, 25.22], [-14.08, -8.58, 25.27], [-1.24, -0.79, 26.06], [-11.58, -6.67, 26.84], [-3.83, -3.21, 27.16], [-14.28, -9.02, 28.81], [-9.7, -1.28, 31.43], [-3.56, -5.8, 28.91], [-12.09, -3.75, 30.48], [-11.44, -7.48, 30.46], [-4.8, -0.02, 42.91], [-7.0, -0.49, 42.09], [-5.56, -2.32, 41.39], [-4.84, -0.05, 40.46], [-7.08, -0.55, 39.66], [-5.65, -2.39, 38.84], [-4.95, -0.15, 38.01], [-7.17, -0.63, 37.13], [-5.74, -2.48, 36.35], [-5.06, -0.25, 35.45], [-7.24, -0.68, 34.56], [-5.78, -2.57, 33.87], [-5.16, -0.29, 32.86], [-7.4, -0.78, 31.75], [-4.07, -4.12, 42.91], [-6.27, -4.58, 42.09], [-4.83, -6.42, 41.39], [-4.11, -4.15, 40.46], [-6.35, -4.64, 39.66], [-4.92, -6.49, 38.84], [-4.22, -4.24, 38.01], [-6.43, -4.74, 37.21], [-4.99, -6.6, 36.34], [-4.26, -4.33, 35.58], [-6.49, -4.8, 34.8], [-5.09, -6.7, 33.84], [-4.37, -4.42, 33.11], [-6.72, -4.88, 32.5], [-1.15, -1.39, 42.91], [-3.34, -1.85, 42.09], [-12.14, -3.69, 41.39], [-1.18, -1.42, 40.46], [-3.42, -1.91, 39.66], [-12.23, -3.76, 38.84], [-1.29, -1.51, 38.01], [-3.53, -2.01, 37.22], [-12.3, -3.84, 36.36], [-1.37, -1.57, 35.53], [-3.58, -2.08, 34.79], [-2.15, -3.93, 33.86], [-1.46, -1.71, 33.03], [-3.67, -2.16, 32.48], [-10.65, -5.49, 42.91], [-12.85, -5.95, 42.09], [-11.41, -7.78, 41.39], [-10.69, -5.52, 40.46], [-12.93, -6.01, 39.66], [-11.5, -7.86, 38.84], [-10.8, -5.61, 38.01], [-13.02, -6.1, 37.17], [-11.6, -7.96, 36.32], [-10.88, -5.68, 35.54], [-13.09, -6.18, 34.7], [-11.66, -7.99, 33.75], [-10.95, -5.7, 33.05], [-13.23, -6.18, 32.34], [-7.73, -2.76, 42.91], [-9.93, -3.22, 42.09], [-8.49, -5.05, 41.39], [-7.77, -2.78, 40.46], [-10.01, -3.28, 39.66], [-8.57, -5.13, 38.84], [-7.88, -2.88, 38.01], [-10.1, -3.34, 37.18], [-8.66, -5.19, 36.38], [-7.95, -2.93, 35.47], [-10.17, -3.42, 34.72], [-8.74, -5.26, 33.97], [-7.91, -2.91, 32.92], [-10.06, -3.5, 32.34], [-7.0, -6.85, 42.91], [-9.2, -7.31, 42.09], [-7.75, -9.15, 41.39], [-7.04, -6.88, 40.46], [-9.27, -7.37, 39.66], [-7.84, -9.22, 38.84], [-7.14, -6.98, 38.01], [-9.38, -7.46, 37.19], [-7.95, -9.32, 36.34], [-7.23, -7.05, 35.58], [-9.46, -7.55, 34.75], [-8.05, -9.43, 33.84], [-7.3, -7.19, 33.16], [-9.44, -7.48, 32.41], [-13.58, -8.22, 42.91], [-5.54, -8.68, 42.09], [-9.22, -0.96, 41.39], [-13.62, -8.25, 40.46], [-5.62, -8.74, 39.66], [-9.3, -1.03, 38.84], [-13.73, -8.34, 38.01], [-5.72, -8.83, 37.17], [-9.38, -1.1, 36.33], [-13.79, -8.43, 35.44], [-5.78, -8.92, 34.71], [-9.43, -1.2, 33.82], [-13.85, -8.49, 32.85], [-5.86, -9.11, 32.36]], "largest_force_eV_per_A": 0.035}, "notes_on_the_results": {"warnings": ["The joined cell has rearranged, moving an atom of Si in Sr₂Si by 2.8 Å, and another search could end elsewhere.", "The crystals have begun to react or mix, and the values include that. These atoms have lost at least half of their shortest bonds to their own crystal, and are bonded to the other: 1 Sr of Sr₂Si (from Si to Ni)."]}, "run_times": ["structure search with the learned potential PET-MAD and D3 (170 atoms): 436 s on 16 vCPUs (AMD EPYC).", "r²SCAN+rVV10 potentials and edges of a bulk crystal in our DFT code (12 atoms): 6 s on 16 vCPUs (AMD EPYC).", "HSE06 band edges of a bulk crystal in our DFT code (12 atoms): 10 s on 16 vCPUs (AMD EPYC).", "r²SCAN+rVV10 relaxation of a slab in our DFT code, 5 runs (72 to 170 atoms): 86 to 524 s each on 16 vCPUs (Intel Xeon).", "r²SCAN+rVV10 single point of a slab in our DFT code, 2 runs (170 atoms): 315 to 618 s each on 60 vCPUs (Intel Xeon).", "r²SCAN+rVV10 single point of a slab in our DFT code, 3 runs (72 to 98 atoms): 121 to 138 s each on 16 vCPUs (Intel Xeon)."]}